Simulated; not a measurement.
{"formula": "La5Pt6In11", "space_group": "Cmmm", "property": "plasma frequency and Fermi velocity", "method": {"name": "r²SCAN", "program": "The DFT code and BoltzTraP2 26.3.1", "known_error": "In our tests on 28 metals, its plasma frequencies missed the measured ones by 13% in the median and were mostly too high, most of all in the magnets Fe and FeSn, at 1.7 and 2.6 times the measured."}, "notes": ["BoltzTraP2 interpolated the bands from 488 irreducible k-points. The sums over the Fermi surface are at 300 K, without spin–orbit coupling. The plasma frequency is Drude's, unscreened. All electrons are taken to have one mean free path λ, which isn't calculated. Correlations that make electrons heavier are left out."], "structure": {"cell": {"a": 15.051, "b": 15.106, "c": 4.557}, "sites": [["La", "2a", 0, 0, 0], ["La", "8q", 0.1376, 0.3276, 0.5], ["Pt", "4i", 0, 0.4006, 0], ["Pt", "8q", 0.0905, 0.1371, 0.5], ["In", "2c", 0.5, 0, 0.5], ["In", "4g", 0.3364, 0, 0], ["In", "4h", 0.2054, 0, 0.5], ["In", "4i", 0, 0.2201, 0], ["In", "8p", 0.1962, 0.1562, 0]], "relaxed_in": "r²SCAN", "starting_structure": "a guess, made by putting other elements into another crystal's structure, and relaxing or resizing it with learned potentials"}, "values": {"plasma_frequency_eV": 2.29, "rms_fermi_velocity_1e5_m_per_s": 4.49, "resistivity_times_mean_free_path_1e-16_ohm_m2": 45.8, "lowest_plasma_frequency_eV": 1.36, "highest_plasma_frequency_eV": 3.38, "resistivity_times_mean_free_path_along_best_axis_1e-16_ohm_m2": 24.0, "resistivity_times_mean_free_path_along_worst_axis_1e-16_ohm_m2": 91.4}, "ground_state": {"method": "r²SCAN", "program": "dft", "energy_above_hull_meV_per_atom": 9, "magnetic_order": "none"}, "notes_on_the_results": {"notes": ["The plasma frequency is 3.38 eV along c, 1.59 along b and 1.36 along a, with a root mean square of 2.29. On their own k-mesh, these sums have 0.24 states per eV and atom at the Fermi level.", "The resistivity times λ is 24.0 × 10⁻¹⁶ Ω m² along c, 77.6 along b and 91.4 along a, with a harmonic mean of 45.8."]}, "run_times": {"this_property": ["r²SCAN single point with band energies, 7 runs (22 atoms, 90 k-points): from 15 s (bands at 32 k-points) to 2.0 min (bands at 488 k-points) on 16 vCPUs, summing to 8.6 min.", "BoltzTraP2, band interpolation and Boltzmann transport, 4 runs (22 atoms, 9 bands): from 2 s (32 irreducible k-points) to 4 s (488 irreducible k-points) on 4 vCPUs (Intel Xeon), summing to 11 s.", "Together these used 2.3 vCPU-hours."]}}